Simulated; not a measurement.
{"material": "P-42₁m BaSe₃(001) on Fm-3m SrTe(100)", "family": "junctions of semiconductors and insulators", "design": {"substrate": "SrTe", "film": "BaSe3", "fit": 1}, "method": "One abrupt interface between two stoichiometric slabs in vacuum, at 0 K, with the film strained to the substrate. Indices are on the axes of each space group's standard setting. Each crystal was relaxed beforehand in r²SCAN+rVV10 in VASP. The learned potential PET-MAD ranked its faces and endings, and with D3 chose the arrangement, and but for magnetic metals and some other magnets set the film's thinning and inner displacements and each slab's far face, which DFT holds as they are. r²SCAN+rVV10 in our DFT code (PAW, 480 eV, dipole correction) relaxed up to 6 Å on each side of the interface, and the same atoms of each slab alone, for up to three pairs of endings. The values are those of the pair with the highest work of separation less the cost of its two cuts, which is the potential's less what the bare slabs gain in DFT. Band edges are those of the unstrained bulk crystals in HSE06, plus any spin–orbit shift from r²SCAN in VASP, lined up by the atoms' potentials in each slab's middle, and followed to the interface along any field there.", "check_against_measurements": {"summary": "The valence offsets were compared with published measurements on 103 pairs, whatever face was measured, and the conduction offsets on 40, many of them derived from measured gaps. They were 0.91 and 0.93 eV off (root mean square). Half of the valence offsets were within 0.38 eV, but 19 missed by over 1 eV, and the worst by 3.9 eV. Sorted afterwards, those with a face that is said to be made neutral by a partly filled plane, or with a warning of a field, did no better than predicting no change, and those with a gap of over 6 eV were about 1.2 eV off. The work and the dipole are unchecked. About a fifth of the library was added after this comparison: most of its magnets, ordered alloys and semimetals, every crystal of over 24 atoms, and those with Pr, Nd or a noble gas.", "properties": {"valence offset": {"bar": "missed, with a mean error in a change of 0.92 eV, against a bar of 0.35 and 1.76 for predicting no change", "least_change_taken_as_resolved": "0.95 eV"}, "conduction offset": {"bar": "missed, with a mean error in a change of 0.70 eV, against a bar of 0.35 and 1.42 for predicting no change", "least_change_taken_as_resolved": "0.95 eV"}}}, "known_limit": "Our DFT code often warns that a k-mesh, which is shifted off Γ, lacks the crystal's symmetry. For 107 bulk crystals with that warning, the HSE06 gaps were within 0.1 eV of VASP's. Its effect on the slabs is untested.", "warnings": ["Nothing tests how far the two crystals would react in time, or whether this interface could be grown. Other faces, endings or oxygen contents can give very different values."], "caution": "Some of these results are doubtful; see the notes after them.", "substrate": {"formula": "SrTe", "space_group": "Fm-3m", "lattice_lengths_A": [6.679, 6.679, 6.679], "face": "(100)", "cells_in_the_ending": 1, "outer_planes_before_relaxing": "SrTe, SrTe at 3.3 Å", "on_the_relaxed_bare_face": "each element's outermost atom lies at a depth of 0.0 Å for Te and 0.1 Å for Sr", "hse06_gap_eV": 2.2, "r2scan_rvv10_gap_without_spin_orbit_coupling_eV": 2.1, "spin_orbit_coupling_included": true, "bare_ionisation_energy_eV": 4.62, "bare_electron_affinity_eV": 2.42}, "film": {"formula": "BaSe3", "space_group": "P-42_1m", "lattice_lengths_A": [7.308, 7.308, 4.229], "face": "(001)", "cells_in_the_ending": 1, "outer_planes_before_relaxing": "Se₂, Se at 1.3 Å, Ba₂ at 2.1 Å, Se at 2.8 Å (the cut goes through a plane of Se₄, and leaves it partly filled, with Se₂)", "on_the_relaxed_bare_face": "each element's outermost atom lies at a depth of 0.0 Å for Se and 1.8 Å for Ba", "note": "The lattice lengths are the unstrained crystal's, and the bare levels the strained film's.", "hse06_gap_eV": 1.86, "r2scan_rvv10_gap_without_spin_orbit_coupling_eV": 1.33, "spin_orbit_coupling_included": true, "bare_ionisation_energy_eV": 6.35, "bare_electron_affinity_eV": 4.49}, "fit": "2 cells of BaSe₃(001) on 5 of SrTe(100), with [110] along [01-3], in 111.5 Å² and 156 atoms; the film is strained by +2.2% and +2.2% in the plane and −1.2% along its normal", "values": {"valence_offset_eV": -1.16, "conduction_offset_eV": -1.5, "work_of_separation_J_per_m2": 0.35, "shortest_distance_across_A": 2.99, "interface_dipole_eV": 0.58, "alignment": "staggered (type II), with the lower conduction edge in BaSe₃ and the higher valence edge in SrTe"}, "standard_errors": {}, "definitions": {"valence_offset_eV": "The film's valence edge less the substrate's.", "conduction_offset_eV": "The film's conduction edge less the substrate's.", "work_of_separation_J_per_m2": "The energy to part the interface into two relaxed slabs, with the film still strained.", "shortest_distance_across_A": "The shortest distance between an atom of the substrate and one of the film.", "interface_dipole_eV": "How far joining raises the film's levels against the substrate's, from where a common vacuum level puts them."}, "search": ["the learned potential PET-MAD, with D3's dispersion, relaxed 32 placings, and has a work of separation of 0.38 J/m² for this one", "SrTe ends, before relaxing and in one cell of its face, in SrTe, SrTe at 3.3 Å", "BaSe₃ ends, before relaxing and in one cell of its face, in Se₂, Se at 1.3 Å, Ba₂ at 2.1 Å, Se at 2.8 Å (the cut goes through a plane of Se₄, and leaves it partly filled, with Se₂)"], "other_endings": [], "bonding": "shortest distance across 2.99 Å (Se–Te, the film's atom first); contacts within 1.17 times their covalent radii and 0.7 Å of both atoms' shortest: Se–Te 0.9 per nm² at 2.99 Å, Se–Sr 3.6 per nm² at 3.17–3.23 Å", "structure": {"cell_A": [[4.723, 9.446, 0.0], [-9.446, 4.723, 0.0], [0.0, 0.0, 57.6]], "symbols": "Sr Te Sr Te Sr Te Sr Te Sr Te Sr Te Sr Te Sr Te Sr Te Sr Te Sr Te Sr Te Sr Te Sr Te Sr Te Sr Te Sr Te Sr Te Sr Te Sr Te Sr Te Sr Te Sr Te Sr Te Sr Te Sr Te Sr Te Sr Te Sr Te Sr Te Se Se Se Ba Ba Se Se Se Se Se Se Ba Ba Se Se Se Se Se Se Ba Ba Se Se Se Se Se Se Ba Ba Se Se Se Se Se Se Ba Ba Se Se Se Se Se Se Ba Ba Se Se Se Se Se Se Ba Ba Se Se Se Se Se Se Ba Ba Se Se Se Se Se Se Ba Ba Se Se Se Se Se Se Ba Ba Se Se Se Se Se Se Ba Ba Se Se Se Se Se Se Ba Ba Se Se Se", "substrate_atoms": 60, "positions_from_the_learned_potential_A": [[-2.36, 7.09, 6.83], [-4.72, 4.73, 6.7], [-4.72, 4.73, 10.04], [-2.36, 7.09, 10.09], [-2.36, 7.08, 13.39], [-4.72, 4.72, 13.39], [-4.72, 4.72, 16.73], [-2.36, 7.08, 16.73], [-2.36, 7.07, 20.12], [-4.74, 4.72, 20.1], [-4.84, 4.77, 23.59], [-2.31, 7.13, 23.43], [-2.36, 11.81, 6.83], [-4.72, 9.45, 6.7], [-4.72, 9.45, 10.04], [-2.36, 11.81, 10.09], [-2.36, 11.81, 13.39], [-4.72, 9.45, 13.39], [-4.72, 9.45, 16.73], [-2.36, 11.81, 16.73], [-2.36, 11.8, 20.1], [-4.72, 9.41, 19.99], [-4.78, 9.31, 23.28], [-2.42, 11.6, 23.37], [-7.08, 7.09, 6.83], [-9.44, 4.73, 6.7], [-9.44, 4.73, 10.04], [-7.08, 7.09, 10.09], [-7.08, 7.08, 13.39], [-9.45, 4.72, 13.39], [0.0, 0.0, 16.73], [-7.08, 7.08, 16.73], [-7.11, 7.07, 20.09], [-0.01, 0.0, 20.05], [-4.74, 14.12, 23.42], [-7.22, 7.1, 23.36], [2.37, 7.09, 6.83], [0.0, 4.73, 6.7], [0.01, 4.73, 10.04], [2.36, 7.09, 10.09], [2.36, 7.08, 13.39], [0.0, 4.72, 13.39], [0.0, 4.72, 16.73], [2.36, 7.08, 16.73], [2.37, 7.08, 20.0], [-0.02, 4.73, 20.01], [0.03, 4.81, 23.35], [2.48, 7.02, 23.16], [-2.36, 2.36, 6.83], [0.0, 9.45, 6.7], [0.01, 9.45, 10.04], [-2.36, 2.37, 10.09], [-2.36, 2.36, 13.39], [0.0, 9.45, 13.39], [0.0, 9.45, 16.73], [-2.36, 2.36, 16.73], [-2.37, 2.38, 20.16], [0.01, 9.45, 20.04], [0.14, 9.38, 23.39], [-2.37, 2.45, 23.54], [0.8, 2.04, 50.9], [-5.03, 10.86, 50.9], [-0.94, 2.91, 49.52], [0.24, 11.18, 49.04], [-4.47, 13.54, 49.03], [1.43, 7.63, 48.2], [2.34, 9.46, 46.98], [-6.57, 3.43, 46.99], [0.88, 2.0, 46.8], [-5.11, 10.9, 46.8], [-0.93, 2.91, 45.52], [0.25, 11.17, 44.79], [-4.47, 13.54, 44.79], [1.43, 7.63, 44.06], [2.34, 9.42, 42.76], [-6.57, 3.48, 42.76], [0.85, 2.0, 42.65], [-5.08, 10.9, 42.65], [-0.93, 2.91, 41.34], [0.25, 11.17, 40.61], [-4.47, 13.54, 40.61], [1.43, 7.63, 39.88], [2.34, 9.42, 38.58], [-6.57, 3.48, 38.58], [0.85, 2.0, 38.47], [-5.08, 10.9, 38.47], [-0.93, 2.91, 37.16], [0.25, 11.17, 36.44], [-4.47, 13.54, 36.43], [1.43, 7.63, 35.7], [2.34, 9.42, 34.4], [-6.57, 3.48, 34.4], [0.85, 2.0, 34.29], [-5.08, 10.9, 34.29], [-0.93, 2.91, 32.98], [0.25, 11.17, 32.26], [-4.47, 13.54, 32.25], [1.45, 7.64, 31.55], [2.26, 9.46, 30.2], [-6.64, 3.49, 30.28], [0.86, 2.0, 29.99], [-5.12, 10.89, 29.98], [-0.98, 2.89, 28.75], [0.05, 11.5, 27.97], [-4.69, 13.57, 28.08], [1.49, 7.57, 27.45], [2.0, 9.49, 26.04], [-6.75, 3.79, 25.98], [-1.56, 9.13, 50.9], [-2.66, 3.78, 50.9], [-3.3, 9.99, 49.52], [-6.84, 8.82, 49.04], [-2.11, 6.45, 49.03], [-5.66, 5.27, 48.2], [-4.74, 7.09, 46.98], [0.51, 5.8, 46.99], [-1.48, 9.09, 46.8], [-2.75, 3.82, 46.8], [-3.3, 9.99, 45.52], [-6.84, 8.81, 44.79], [-2.11, 6.45, 44.79], [-5.66, 5.27, 44.06], [-4.74, 7.06, 42.76], [0.52, 5.84, 42.76], [-1.51, 9.08, 42.65], [-2.72, 3.82, 42.65], [-3.3, 9.99, 41.34], [-6.84, 8.81, 40.61], [-2.11, 6.45, 40.61], [-5.66, 5.27, 39.88], [-4.74, 7.06, 38.58], [0.52, 5.84, 38.58], [-1.51, 9.08, 38.47], [-2.72, 3.82, 38.47], [-3.3, 9.99, 37.16], [-6.84, 8.81, 36.44], [-2.11, 6.45, 36.43], [-5.66, 5.27, 35.7], [-4.74, 7.06, 34.4], [0.52, 5.84, 34.4], [-1.51, 9.08, 34.29], [-2.72, 3.82, 34.29], [-3.3, 9.99, 32.98], [-6.84, 8.81, 32.26], [-2.11, 6.45, 32.25], [-5.67, 5.27, 31.59], [-4.68, 7.06, 30.33], [0.59, 5.78, 30.3], [-1.45, 9.16, 29.88], [-2.78, 3.84, 30.0], [-3.31, 10.07, 28.67], [-6.53, 8.51, 28.02], [-1.75, 6.41, 28.04], [-5.76, 5.31, 27.67], [-4.37, 6.61, 26.15], [0.83, 5.55, 26.31]], "relaxed_positions_A": [[-2.36, 7.09, 6.83], [-4.72, 4.73, 6.7], [-4.72, 4.73, 10.04], [-2.36, 7.09, 10.09], [-2.36, 7.08, 13.39], [-4.72, 4.72, 13.39], [-4.72, 4.72, 16.73], [-2.36, 7.08, 16.73], [-2.36, 7.08, 20.11], [-4.73, 4.73, 20.14], [-4.85, 4.76, 23.55], [-2.31, 7.15, 23.52], [-2.36, 11.81, 6.83], [-4.72, 9.45, 6.7], [-4.72, 9.45, 10.04], [-2.36, 11.81, 10.09], [-2.36, 11.81, 13.39], [-4.72, 9.45, 13.39], [-4.72, 9.45, 16.73], [-2.36, 11.81, 16.73], [-2.36, 11.82, 20.06], [-4.71, 9.42, 20.01], [-4.79, 9.32, 23.26], [-2.41, 11.6, 23.37], [-7.08, 7.09, 6.83], [-9.44, 4.73, 6.7], [-9.44, 4.73, 10.04], [-7.08, 7.09, 10.09], [-7.08, 7.08, 13.39], [-9.45, 4.72, 13.39], [0.0, 0.0, 16.73], [-7.08, 7.08, 16.73], [-7.11, 7.09, 20.09], [-0.0, 0.02, 20.07], [-4.73, 14.13, 23.38], [-7.23, 7.11, 23.43], [2.37, 7.09, 6.83], [0.0, 4.73, 6.7], [0.01, 4.73, 10.04], [2.36, 7.09, 10.09], [2.36, 7.08, 13.39], [0.0, 4.72, 13.39], [0.0, 4.72, 16.73], [2.36, 7.08, 16.73], [2.37, 7.08, 20.0], [-0.02, 4.73, 20.05], [0.04, 4.83, 23.36], [2.5, 7.02, 23.18], [-2.36, 2.36, 6.83], [0.0, 9.45, 6.7], [0.01, 9.45, 10.04], [-2.36, 2.37, 10.09], [-2.36, 2.36, 13.39], [0.0, 9.45, 13.39], [0.0, 9.45, 16.73], [-2.36, 2.36, 16.73], [-2.37, 2.38, 20.14], [0.01, 9.46, 20.07], [0.16, 9.38, 23.37], [-2.36, 2.46, 23.63], [0.79, 2.06, 50.85], [-5.03, 10.87, 50.85], [-0.94, 2.92, 49.47], [0.24, 11.19, 48.99], [-4.47, 13.55, 48.98], [1.42, 7.64, 48.16], [2.34, 9.47, 46.93], [-6.57, 3.45, 46.94], [0.88, 2.01, 46.75], [-5.11, 10.91, 46.75], [-0.94, 2.92, 45.47], [0.25, 11.18, 44.74], [-4.48, 13.55, 44.74], [1.43, 7.64, 44.01], [2.34, 9.43, 42.71], [-6.57, 3.49, 42.71], [0.85, 2.01, 42.6], [-5.08, 10.92, 42.6], [-0.94, 2.92, 41.29], [0.25, 11.18, 40.57], [-4.48, 13.55, 40.56], [1.43, 7.64, 39.83], [2.34, 9.43, 38.53], [-6.57, 3.49, 38.53], [0.85, 2.01, 38.42], [-5.08, 10.92, 38.42], [-0.94, 2.92, 37.11], [0.25, 11.18, 36.39], [-4.48, 13.55, 36.38], [1.43, 7.64, 35.65], [2.34, 9.43, 34.35], [-6.57, 3.49, 34.35], [0.85, 2.01, 34.24], [-5.08, 10.92, 34.24], [-0.94, 2.92, 32.93], [0.25, 11.18, 32.21], [-4.48, 13.55, 32.2], [1.43, 7.65, 31.58], [2.26, 9.44, 30.21], [-6.63, 3.5, 30.27], [0.85, 2.03, 29.96], [-5.11, 10.89, 29.91], [-0.97, 2.91, 28.7], [0.02, 11.51, 27.86], [-4.71, 13.6, 27.99], [1.47, 7.6, 27.48], [2.0, 9.51, 26.02], [-6.8, 3.72, 25.9], [-1.57, 9.14, 50.85], [-2.67, 3.79, 50.85], [-3.3, 10.0, 49.47], [-6.84, 8.83, 48.99], [-2.11, 6.47, 48.98], [-5.66, 5.28, 48.16], [-4.75, 7.11, 46.93], [0.51, 5.81, 46.94], [-1.48, 9.1, 46.75], [-2.75, 3.83, 46.75], [-3.3, 10.01, 45.47], [-6.84, 8.82, 44.74], [-2.12, 6.46, 44.74], [-5.66, 5.28, 44.01], [-4.75, 7.07, 42.71], [0.51, 5.85, 42.71], [-1.51, 9.09, 42.6], [-2.72, 3.83, 42.6], [-3.3, 10.01, 41.29], [-6.84, 8.82, 40.57], [-2.12, 6.46, 40.56], [-5.66, 5.28, 39.83], [-4.75, 7.07, 38.53], [0.51, 5.85, 38.53], [-1.51, 9.09, 38.42], [-2.72, 3.83, 38.42], [-3.3, 10.01, 37.11], [-6.84, 8.82, 36.39], [-2.12, 6.46, 36.38], [-5.66, 5.28, 35.65], [-4.75, 7.07, 34.35], [0.51, 5.85, 34.35], [-1.51, 9.09, 34.24], [-2.72, 3.83, 34.24], [-3.3, 10.01, 32.93], [-6.84, 8.82, 32.21], [-2.12, 6.46, 32.2], [-5.68, 5.27, 31.59], [-4.7, 7.05, 30.32], [0.59, 5.82, 30.29], [-1.47, 9.15, 29.87], [-2.76, 3.83, 29.95], [-3.3, 10.03, 28.64], [-6.47, 8.43, 27.9], [-1.73, 6.41, 27.94], [-5.79, 5.26, 27.67], [-4.38, 6.52, 26.14], [0.9, 5.57, 26.33]], "largest_force_eV_per_A": 0.062}, "notes_on_the_results": {"warnings": ["BaSe₃'s bare levels, and so the dipole, are those of its partly filled plane, and may be far from a real surface's. So may the line-up, where the crystals hardly bond."]}, "run_times": ["structure search with the learned potential PET-MAD and D3 (156 atoms): 138 s on 16 vCPUs (AMD EPYC).", "r²SCAN+rVV10 potentials and edges of a bulk crystal in our DFT code, 2 runs (2 to 8 atoms): 6 to 7 s each on 16 vCPUs (AMD EPYC).", "HSE06 band edges of a bulk crystal in our DFT code, 2 runs (2 to 8 atoms): 7 to 23 s each on 16 vCPUs (AMD EPYC).", "r²SCAN+rVV10 relaxation of a slab in our DFT code, 3 runs (60 to 156 atoms): 61 to 561 s each on 16 vCPUs (Intel Xeon).", "r²SCAN+rVV10 single point of a slab in our DFT code, 3 runs (60 to 156 atoms): 18 to 394 s each on 16 vCPUs (AMD EPYC, Intel Xeon)."]}